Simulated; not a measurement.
{"material": "Cmcm ZrGe₂(001) on I-42d AgGaTe₂(101)", "family": "metals on semiconductors and insulators", "design": {"substrate": "AgGaTe2", "film": "ZrGe2", "fit": 1}, "method": "One abrupt interface between two stoichiometric slabs in vacuum, at 0 K, with the film strained to the substrate. Each crystal was relaxed beforehand in r²SCAN+rVV10 in VASP. The learned potential PET-MAD ranked its faces and endings, and with D3 chose the arrangement, and but for a ferromagnet set the film's thinning and inner displacements and each slab's far face, which DFT holds as they are. r²SCAN+rVV10 in our DFT code (PAW, 480 eV, dipole correction) relaxed up to 6 Å on each side of the interface, and the same atoms of each slab alone, for up to three pairs of endings. The values are those of the pair with the highest work of separation less what its two cuts cost in the potential. Band edges are those of the unstrained bulk crystals in HSE06, plus any spin–orbit shift from r²SCAN in VASP, lined up by the atoms' potentials in each slab's middle, and followed to the interface along any field there.", "check_against_measurements": {"summary": "The barriers were compared with published measurements on 249 pairs, whatever face was measured and with a pair's two barriers related by its measured gap, and were 0.45 eV off for electrons and 0.53 for holes (root mean square), with the largest misses on wide gaps. Their differences between two substrates under one metal beat predicting none, though for electrons only narrowly without the gaps of over 5 eV, but those between two metals on one substrate didn't: they were 0.44 eV off against 0.38, though 70% of those measured at 0.2 eV or more had the right sign. The works were compared with those of 62 pairs, mostly from liquid drops on ceramics or glass and then raised by 28% (the median by which the solid metals' calculated surface energies exceed their liquids' measured surface tensions), and were 0.76 J/m² too high on average, most of all on nitrides, SiC and diamond, and their differences were worse than predicting none (1.04 against 0.54 J/m²). The dipole is unchecked. Where two metals' barriers were calculated to differ by 0.65 eV or more, the measured difference was typically a third of that, so a ranking of metals is the calculation's, and may not hold in real contacts. The 25 electron barriers that were calculated at 0.6 eV or less, with 1.5 eV or more for holes, were 0.5 eV too low on average. About a fifth of the library was added after this comparison: most of its magnets, ordered alloys and semimetals, every crystal of over 24 atoms, and those with Pr, Nd or a noble gas. Eleven electron barriers with those metals, seven of them Cr's, were then 0.77 eV off, or 0.43 without Cr on BN, which was 2.2 eV too low. Three more were stopped unfinished.", "properties": {"electron barrier": {"bar": "missed, with an error in a change of substrate of 0.63 eV, against a bar of 0.40 and 1.31 for predicting no change", "least_change_taken_as_resolved": "0.65 eV"}, "hole barrier": {"bar": "missed, with an error in a change of substrate of 0.80 eV, against a bar of 0.40 and 1.71 for predicting no change", "least_change_taken_as_resolved": "0.8 eV"}}, "failed": {"a barrier's change between two metals on one substrate": "an error of 0.44 eV, against a bar of 0.40 and 0.38 for predicting no change", "work of separation": "an error in a change of 1.04 J/m², against a bar of 0.45 and 0.54 for predicting no change"}}, "known_limit": "Against measurements of liquid metals on crystals with a gap, this method's works of separation did worse than predicting no change. They are those of ideal, clean faces, and can be many times the measured ones, above all on diamond, SiC and nitrides. Where a line on other endings gives only their values, their warnings weren't printed. Such an ending may have a field, charge in its bands, next to no gap or rearranged atoms, as about half of those in a test of junctions did. Our DFT code often warns that a k-mesh, which is shifted off Γ, lacks the crystal's symmetry. For 107 bulk crystals with that warning, the HSE06 gaps were within 0.1 eV of VASP's. Its effect on the slabs is untested.", "warnings": ["Nothing tests whether the two crystals would react, or whether this interface could be grown. Other faces, endings or oxygen contents can give very different values."], "caution": "Some of these results are doubtful; see the notes after them.", "substrate": {"formula": "AgGaTe2", "space_group": "I-42d", "lattice_lengths_A": [6.32, 6.32, 12.068], "face": "(101)", "cells_in_the_ending": 1, "outer_planes_before_relaxing": "Ag, Te at 0.7 Å, Ag at 1.4 Å, Te at 2.2 Å", "hse06_gap_eV": 1.06, "spin_orbit_coupling_included": true, "bare_ionisation_energy_eV": 5.11, "bare_electron_affinity_eV": 4.05}, "film": {"formula": "ZrGe2", "space_group": "Cmcm", "lattice_lengths_A": [3.81, 15.131, 3.762], "face": "(001)", "cells_in_the_ending": 1, "outer_planes_before_relaxing": "ZrGe₂, ZrGe₂ at 1.9 Å", "bare_work_function_eV": 4.25}, "fit": "3 cells of ZrGe₂(001) on 2 of AgGaTe₂(101), with [1-10] along [11-1], in 86.1 Å² and 127 atoms; the film is strained by +4.1% and −4.4% in the plane and +0.0% along its normal", "values": {"electron_barrier_eV": 0.27, "hole_barrier_eV": 0.79, "work_of_separation_J_per_m2": 0.88, "shortest_distance_across_A": 2.51, "interface_dipole_eV": -0.08}, "standard_errors": {}, "definitions": {"electron_barrier_eV": "The substrate's conduction edge less the Fermi level.", "hole_barrier_eV": "The Fermi level less the substrate's valence edge.", "work_of_separation_J_per_m2": "The energy to part the interface into two relaxed slabs, with the film still strained.", "shortest_distance_across_A": "The shortest distance between an atom of the substrate and one of the film.", "interface_dipole_eV": "How far joining raises the film's levels against the substrate's, from where a common vacuum level puts them."}, "search": ["the learned potential PET-MAD, with D3's dispersion, relaxed 32 placings of 2 pairs of endings, and has a work of separation of 0.97 J/m² for this one", "AgGaTe₂ ends, before relaxing and in one cell of its face, in Ag, Te at 0.7 Å, Ag at 1.4 Å, Te at 2.2 Å", "ZrGe₂ ends, before relaxing and in one cell of its face, in ZrGe₂, ZrGe₂ at 1.9 Å"], "other_endings": ["in the same DFT with AgGaTe₂ ending in Te, Ga at 0.6 Å, Te at 1.3 Å, Ga at 2.0 Å, which ranks 0.10 J/m² behind: electron barrier 0.67 eV, hole barrier 0.39 eV, dipole −0.58 eV and work of separation 0.78 J/m²"], "bonding": "shortest distance across 2.51 Å (Ge–Ag, the film's atom first); contacts within 1.17 times their covalent radii and 0.7 Å of both atoms' shortest: Ge–Ag 5.8 per nm² at 2.51–2.86 Å, Ge–Te 2.3 per nm² at 2.71–3.02 Å, Zr–Ag 5.8 per nm² at 2.84–3.27 Å, Zr–Te 3.5 per nm² at 2.96–3.15 Å", "structure": {"cell_A": [[-3.16, 6.811, 0.0], [-9.479, -6.811, 0.0], [0.0, 0.0, 48.0]], "symbols": "Te Ga Te Ga Te Ag Te Ag Te Ga Te Ga Te Ag Te Ag Te Ga Te Ga Te Ag Te Ag Te Ga Te Ga Te Ag Te Ag Te Ga Te Ga Te Ag Te Ag Te Ga Te Ga Te Ag Te Ag Te Ga Te Ga Te Ag Te Ag Te Ga Te Ga Te Ag Te Ag Zr Ge Ge Zr Ge Ge Zr Ge Ge Zr Ge Ge Zr Ge Ge Zr Ge Ge Zr Ge Ge Zr Ge Ge Zr Ge Ge Zr Ge Ge Zr Ge Ge Zr Ge Ge Zr Ge Ge Zr Ge Ge Zr Ge Ge Zr Ge Ge Zr Ge Ge Zr Ge Ge Zr Ge Ge Zr Ge Ge Zr Ge Ge", "substrate_atoms": 64, "positions_from_the_learned_potential_A": [[-4.66, 1.26, 6.78], [-3.55, 3.21, 8.0], [-7.89, -1.32, 7.73], [-9.51, -6.21, 8.65], [-1.46, 2.74, 9.42], [-9.34, -1.85, 10.03], [-4.89, 0.06, 10.79], [-3.19, 2.13, 11.5], [-7.9, -2.54, 12.31], [-3.16, 6.29, 12.91], [-1.47, 1.55, 13.61], [-9.48, -3.19, 14.31], [-11.06, -1.17, 14.91], [-3.16, 0.95, 15.71], [-4.85, 3.02, 16.41], [-3.16, 5.09, 17.11], [-1.58, 0.4, 17.91], [-9.48, -4.4, 18.51], [-10.95, -2.33, 19.21], [-9.48, -0.26, 19.91], [-4.74, 1.76, 20.51], [-3.16, 3.88, 21.31], [-8.01, -0.86, 22.01], [-9.48, -5.6, 22.71], [-1.57, 3.31, 23.56], [-9.56, -1.37, 24.07], [-4.75, 0.55, 24.94], [-3.3, 2.7, 25.46], [-7.76, -1.9, 25.93], [-5.56, -0.58, 27.41], [-2.29, 1.59, 27.77], [-8.98, -3.53, 27.67], [-7.82, -5.55, 6.78], [-6.71, -3.6, 8.0], [-4.73, 5.49, 7.73], [-6.35, 0.6, 8.65], [-7.78, 2.74, 9.42], [-3.02, -1.85, 10.03], [-11.21, 0.06, 10.79], [-9.51, 2.13, 11.5], [-4.74, 4.28, 12.31], [-6.32, -0.52, 12.91], [-7.79, 1.55, 13.61], [-6.32, 3.62, 14.31], [-4.74, -1.17, 14.91], [-9.48, 0.95, 15.71], [-8.01, -3.79, 16.41], [-6.32, -1.72, 17.11], [-7.9, 0.4, 17.91], [-6.32, 2.41, 18.51], [-4.63, -2.33, 19.21], [-3.16, -0.26, 19.91], [-7.9, -5.05, 20.51], [-6.32, -2.93, 21.31], [-1.69, -0.86, 22.01], [-6.32, 1.21, 22.71], [-7.82, 3.37, 23.46], [-3.13, -1.39, 24.12], [-11.04, 0.64, 24.94], [-6.34, -4.05, 25.34], [-4.46, 5.01, 26.01], [-11.86, 0.34, 27.63], [-8.39, 2.32, 27.67], [-6.51, 4.37, 27.58], [-6.65, -2.63, 40.97], [-6.33, 0.1, 41.22], [-10.05, 1.37, 41.06], [-8.58, -0.32, 39.25], [-8.59, -3.3, 39.15], [-8.39, 2.47, 39.3], [-6.6, -2.69, 37.27], [-6.62, 0.31, 37.32], [-10.0, 1.32, 37.32], [-8.6, -0.32, 35.44], [-8.6, -3.28, 35.44], [-8.38, 2.48, 35.44], [-6.6, -2.69, 33.57], [-6.62, 0.27, 33.53], [-10.0, 1.32, 33.54], [-8.58, -0.33, 31.61], [-8.56, -3.3, 31.71], [-8.45, 2.47, 31.56], [-6.67, -2.68, 29.76], [-6.4, 0.16, 29.69], [-10.17, 1.2, 29.74], [-3.49, -0.36, 40.97], [-3.17, 2.37, 41.22], [-6.89, 3.64, 41.06], [-5.42, 1.95, 39.25], [-5.43, -1.03, 39.15], [-5.23, 4.75, 39.3], [-3.44, -0.42, 37.27], [-3.46, 2.58, 37.32], [-6.84, 3.59, 37.32], [-5.44, 1.95, 35.44], [-5.44, -1.01, 35.44], [-5.22, 4.75, 35.44], [-3.46, -0.4, 33.58], [-3.48, 2.58, 33.58], [-6.86, 3.59, 33.53], [-5.44, 1.93, 31.68], [-5.41, -1.08, 31.66], [-5.19, 4.83, 31.72], [-3.45, -0.34, 29.86], [-3.69, 3.02, 29.68], [-6.73, 3.71, 30.01], [-9.81, -4.9, 40.97], [-9.49, -2.17, 41.22], [-3.73, 5.91, 41.06], [-2.26, 4.22, 39.25], [-2.27, 1.24, 39.15], [-11.55, 0.2, 39.3], [-9.76, -4.96, 37.27], [-9.78, -1.96, 37.32], [-3.68, 5.86, 37.32], [-2.28, 4.22, 35.44], [-2.28, 1.26, 35.44], [-11.54, 0.21, 35.44], [-9.79, -4.96, 33.58], [-9.74, -1.97, 33.57], [-3.66, 5.9, 33.59], [-2.2, 4.23, 31.76], [-2.42, 1.38, 31.63], [-11.6, 0.17, 31.69], [-9.82, -4.97, 29.97], [-9.64, -2.13, 29.73], [-3.65, 5.81, 29.76]], "relaxed_positions_A": [[-4.66, 1.26, 6.78], [-3.55, 3.21, 8.0], [-7.89, -1.32, 7.73], [-9.51, -6.21, 8.65], [-1.46, 2.74, 9.42], [-9.34, -1.85, 10.03], [-4.89, 0.06, 10.79], [-3.19, 2.13, 11.5], [-7.9, -2.54, 12.31], [-3.16, 6.29, 12.91], [-1.47, 1.55, 13.61], [-9.48, -3.19, 14.31], [-11.06, -1.17, 14.91], [-3.16, 0.95, 15.71], [-4.85, 3.02, 16.41], [-3.16, 5.09, 17.11], [-1.58, 0.4, 17.91], [-9.48, -4.4, 18.51], [-10.95, -2.33, 19.21], [-9.48, -0.26, 19.91], [-4.74, 1.76, 20.51], [-3.16, 3.88, 21.31], [-8.01, -0.86, 22.01], [-9.48, -5.6, 22.71], [-1.58, 3.31, 23.53], [-9.57, -1.38, 24.07], [-4.75, 0.55, 24.94], [-3.28, 2.69, 25.46], [-7.76, -1.9, 25.89], [-5.51, -0.6, 27.49], [-2.19, 1.56, 27.71], [-9.02, -3.47, 27.68], [-7.82, -5.55, 6.78], [-6.71, -3.6, 8.0], [-4.73, 5.49, 7.73], [-6.35, 0.6, 8.65], [-7.78, 2.74, 9.42], [-3.02, -1.85, 10.03], [-11.21, 0.06, 10.79], [-9.51, 2.13, 11.5], [-4.74, 4.28, 12.31], [-6.32, -0.52, 12.91], [-7.79, 1.55, 13.61], [-6.32, 3.62, 14.31], [-4.74, -1.17, 14.91], [-9.48, 0.95, 15.71], [-8.01, -3.79, 16.41], [-6.32, -1.72, 17.11], [-7.9, 0.4, 17.91], [-6.32, 2.41, 18.51], [-4.63, -2.33, 19.21], [-3.16, -0.26, 19.91], [-7.9, -5.05, 20.51], [-6.32, -2.93, 21.31], [-1.69, -0.86, 22.01], [-6.32, 1.21, 22.71], [-7.83, 3.35, 23.44], [-3.15, -1.42, 24.12], [-11.07, 0.62, 24.94], [-6.37, -4.07, 25.34], [-4.47, 4.99, 25.97], [-11.64, 0.36, 27.75], [-8.36, 2.31, 27.61], [-6.45, 4.35, 27.63], [-6.66, -2.6, 41.01], [-6.34, 0.13, 41.25], [-10.05, 1.4, 41.09], [-8.58, -0.29, 39.29], [-8.59, -3.27, 39.18], [-8.4, 2.51, 39.34], [-6.61, -2.66, 37.31], [-6.63, 0.34, 37.36], [-10.0, 1.35, 37.36], [-8.61, -0.29, 35.47], [-8.6, -3.25, 35.47], [-8.38, 2.52, 35.47], [-6.6, -2.66, 33.58], [-6.61, 0.3, 33.55], [-10.01, 1.36, 33.53], [-8.59, -0.31, 31.61], [-8.59, -3.24, 31.7], [-8.42, 2.48, 31.6], [-6.62, -2.7, 29.77], [-6.45, 0.19, 29.73], [-10.14, 1.27, 29.81], [-3.5, -0.32, 41.01], [-3.18, 2.4, 41.25], [-6.89, 3.67, 41.09], [-5.42, 1.98, 39.29], [-5.43, -1.0, 39.18], [-5.24, 4.78, 39.34], [-3.45, -0.39, 37.31], [-3.47, 2.61, 37.36], [-6.84, 3.62, 37.36], [-5.45, 1.98, 35.47], [-5.44, -0.98, 35.47], [-5.22, 4.79, 35.47], [-3.45, -0.39, 33.6], [-3.46, 2.6, 33.57], [-6.84, 3.62, 33.55], [-5.44, 1.95, 31.67], [-5.4, -1.05, 31.67], [-5.15, 4.81, 31.71], [-3.41, -0.34, 29.89], [-3.52, 2.78, 29.72], [-6.76, 3.73, 30.04], [-9.82, -4.87, 41.01], [-9.5, -2.14, 41.25], [-3.73, 5.94, 41.09], [-2.26, 4.25, 39.29], [-2.27, 1.27, 39.18], [-11.56, 0.24, 39.34], [-9.76, -4.93, 37.31], [-9.79, -1.93, 37.36], [-3.68, 5.89, 37.36], [-2.29, 4.25, 35.47], [-2.28, 1.29, 35.47], [-11.54, 0.24, 35.47], [-9.79, -4.92, 33.62], [-9.75, -1.93, 33.58], [-3.67, 5.92, 33.61], [-2.21, 4.26, 31.72], [-2.33, 1.32, 31.69], [-11.59, 0.19, 31.69], [-9.8, -4.93, 29.98], [-9.69, -2.06, 29.74], [-3.67, 5.86, 29.79]], "largest_force_eV_per_A": 0.064}, "notes_on_the_results": {"warnings": ["The interface has rearranged, moving an atom of Ag in AgGaTe₂ by 1.4 Å. The work includes that, and another search could end elsewhere."]}, "run_times": ["structure search with the learned potential PET-MAD and D3 (127 atoms): 250 s on 16 vCPUs (Intel Xeon).", "r²SCAN+rVV10 potentials and edges of a bulk crystal in our DFT code (8 atoms): 8 s on 16 vCPUs (AMD EPYC).", "HSE06 band edges of a bulk crystal in our DFT code (8 atoms): 13 s on 16 vCPUs (AMD EPYC).", "r²SCAN+rVV10 relaxation of a slab in our DFT code, 5 runs (63 to 127 atoms): 41 to 506 s each on 16 vCPUs (AMD EPYC).", "r²SCAN+rVV10 single point of a slab in our DFT code, 2 runs (127 atoms): 201 to 268 s each on 60 vCPUs (AMD EPYC).", "r²SCAN+rVV10 single point of a slab in our DFT code, 3 runs (63 to 64 atoms): 35 to 106 s each on 16 vCPUs (AMD EPYC)."]}